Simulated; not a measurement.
{"formula": "Na2Ra2UO2S4", "space_group": "P-1", "property": "effective masses", "method": {"name": "r²SCAN without spin–orbit coupling or phonons, as the bare bands' conductivity masses, averaged over each edge's carriers at 300 K", "program": "The DFT code and BoltzTraP2 26.3.1"}, "notes": ["A carrier's mass is the harmonic mean over directions.", "The distance to the next band is the least at one k-point, among the states within 0.1 eV of the edge.", "A density-of-states mass gives the effective density of states at 300 K, and can lie under the conductivity mass where a band isn't parabolic.", "Values are capped at 50 mₑ. A heavier mass is only rough, and the interpolation's noise can make it far too light.", "In reality an actinide's 5f bands are much changed by spin–orbit coupling and by correlation, which are left out, so the figures for any edge that is made of them are only a rough guide.", "Coordinates of k are in the reciprocal axes of the conventional cell.", "The remaining notes are on the crystal's structure and ground state.", "Nearly all the compounds of Ra from which the hull is built are copies of like elements' compounds, so a missing competing phase is likelier than usual.", "The gap in r²SCAN is typically 20 to 30% too narrow, by our tests."], "caution": "Some of these results are doubtful; see the notes after them.", "structure": {"cell": {"a": 6.597, "b": 6.73, "c": 6.824, "alpha": 81.03, "beta": 67.33, "gamma": 74.58}, "sites": [["Na", "2i", 0.1049, 0.4098, 0.2135], ["Ra", "2i", 0.4165, 0.8059, 0.3199], ["U", "1a", 0, 0, 0], ["O", "2i", 0.224, 0.0914, 0.0492], ["S", "2i", 0.107, 0.2014, 0.6162], ["S", "2i", 0.3079, 0.6646, 0.8322]], "relaxed_in": "r²SCAN", "starting_structure": "a guess, made by putting other elements into another crystal's structure, with its cell estimated from like compounds, by learned potentials and a fit to DFT's volumes"}, "values": {"electron_mass_mₑ": "over 50", "electron_masses_by_direction_mₑ": {"at 16° from [111]": "over 50", "at 11° from [01−1]": "over 50", "at 16° from [1−1−1]": "over 50"}, "electron_density_of_states_mass_mₑ": 24, "effective_density_of_conduction_states_at_300_K_per_cm3": 2.9e+21, "conduction_bottom_at": "zone-boundary point k = (0, 0.5, 0.5)", "distance_to_the_next_conduction_band_eV": 0.23, "hole_mass_mₑ": 3.8, "hole_masses_by_direction_mₑ": {"at 8° from [1−10]": 2.3, "at 14° from [10−1]": 3.8, "at 7° from [111]": 10}, "hole_density_of_states_mass_mₑ": 4.9, "effective_density_of_valence_states_at_300_K_per_cm3": 2.8e+20, "valence_top_at": "zone-boundary point k = (0, 0.5, 0)", "distance_to_the_next_valence_band_eV": 0.05}, "ground_state": {"method": "r²SCAN", "program": "dft", "energy_above_hull_meV_per_atom": 0, "magnetic_order": "none"}, "notes_on_the_results": {"notes": ["Electrons, whose edge lies at the zone-boundary point k = (0, 0.5, 0.5): 140 mₑ at 16° from [111], 250 at 11° from [01−1] and 310 at 16° from [1−1−1], with a harmonic mean of 210. Their density-of-states mass, with all bands and valleys, is 24.0 mₑ. At the edge's own wavevector, the next band lies 0.35 eV higher. Among the states within 0.1 eV of the edge, that vertical distance falls to about 0.23 eV.", "With spin–orbit coupling the conduction bottom is at Γ, so the electrons' masses may differ from these."], "on_the_method": {"known_error": "We have no test on bands as narrow as its electrons' and holes', whose masses depend strongly on the functional, and whose real carriers often hop as small polarons."}}, "run_times": {"this_property": ["r²SCAN single point with band energies, 5 runs (11 atoms, 36 k-points): from 11 s (bands at 106 k-points) to 31 s (bands at 320 k-points) on 16 vCPUs (Intel Xeon), summing to 1.9 min.", "BoltzTraP2, band interpolation and Boltzmann transport (11 atoms, 7 bands, 538 irreducible k-points): 9 s on 4 vCPUs (Intel Xeon).", "Together these used 31 vCPU-minutes."]}}